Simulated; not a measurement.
{"formula": "Ba2LuAg5S6", "space_group": "C2/m", "property": "Bader charges", "method": {"name": "r²SCAN, with Bader's analysis of the density", "program": "our DFT code", "known_error": "In our tests on over 100 crystals, our DFT code's and VASP's mean charges of an element differed by 0.01 e in the median, and by about 0.3 e at most, in perchlorates, where our DFT code's match a calculation with all the electrons."}, "notes": ["Sites are numbered by element in the order of the structure's list, and are given only where an element's atoms differ by 0.05 e or more.", "A Bader charge is not an oxidation state: in a salt it's usually smaller, and in an alloy it also counts how the atoms share the space.", "Our own script averages the atoms' charges, and gives any maximum of the density on a bond between two like atoms of a non-metal or metalloid to those atoms.", "The remaining notes are on the crystal's structure and ground state.", "r²SCAN puts Cu's and Ag's filled d levels too high, so such a compound's gap is typically 0.6 to 1.1 eV too narrow, and can close."], "structure": {"cell": {"a": 13.903, "b": 4.15, "c": 11.226, "beta": 95.41}, "sites": [["Ag", "2a", 0, 0, 0], ["Ag", "4i", 0.0184, 0, 0.2506], ["Ag", "4i", 0.3561, 0, 0.0454], ["Ba", "4i", 0.2551, 0, 0.7015], ["Lu", "2d", 0, 0.5, 0.5], ["S", "4i", 0.1224, 0, 0.454], ["S", "4i", 0.1591, 0, 0.1008], ["S", "4i", 0.4123, 0, 0.2721]], "relaxed_in": "r²SCAN", "starting_structure": "a guess, made by putting other elements into another crystal's structure, and relaxing or resizing it with learned potentials"}, "values": {"mean_charges_e": {"Ag": 0.34, "Ba": 1.48, "Lu": 2.01, "S": -1.12}, "charges_of_unlike_sites_e": {"Ag1": 0.28, "Ag2": 0.33, "Ag3": 0.39, "S1": -1.32, "S2": -0.92, "S3": -1.11}, "mean_basin_volumes_Å3": {"Ag": 19.9, "Ba": 25.9, "Lu": 14.3, "S": 26.1}}, "ground_state": {"method": "r²SCAN", "program": "our DFT code", "energy_above_hull_meV_per_atom": 0, "magnetic_order": "none"}, "run_times": {"this_property": ["Our DFT code, r²SCAN single point with Bader charges (14 atoms, 144 k-points): 18 s on 16 vCPUs (Intel Xeon)."]}}